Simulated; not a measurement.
{"property": "nucleation of a metal on a surface: a small cluster, flat against heaped", "metal": "Ag", "atoms": 6, "substrate": "bare GaN(10-10)", "series": ["Ag clusters on bare GaN(10-10), by the number of atoms", "Clusters of 6 atoms on bare GaN(10-10), by the metal", "Clusters of 6 Ag atoms, by the substrate"], "slab": "The slab was cut from the bulk crystal, with 4 bilayers and a bare, relaxed back. The lowest 2 are held. Its cell has 96 atoms.", "method": "Plane-wave PAW DFT, with a dipole correction, a 2×2 k-mesh and 0.03 eV of Gaussian smearing, from which the energies are extrapolated to none. r²SCAN+rVV10 (cutoff 510 eV) chose the structures. PBEsol (510 eV) and rev-vdW-DF2 (510 eV) relaxed those again wherever they give a value, with no wider search. All are on r²SCAN+rVV10's lattice. HSE06+D3(BJ) (510 eV) gives single points on r²SCAN+rVV10's structures. In the DFT code each final energy had a search for lower electronic states with collinear spins, which doesn't try every magnetic order. There is no spin–orbit, zero-point or thermal term, and no vibrations were calculated. The free atom is in each method's lowest state, which needn't be the real atom's.", "search": "The learned potentials PET-MAD-S v1.6.0 and PET-OMat-S v1.0.0 (with D3) and a third one relaxed 490 random, grown and altered starts, and any that split or came within 4.3 Å of its periodic image was dropped. r²SCAN+rVV10 at 450 eV on a 1×1 k-mesh shifted off Γ began to relax 20 of their low structures, and went on with 8, of which 3 had the full settings. A potential also chose some of the relaxations' steps, but every structure here ends on DFT's own forces (at most 0.06 eV/Å, or 0.08 in the other relaxed methods).", "definitions": "A cluster is heaped if an atom sits on top of others, or stands over 1.2 Å above one and clearly further from the slab, so an upright one counts. Any other is called flat, and can be tilted, puckered or even three-dimensional. Either may be a saddle. One under which a bond of the slab has parted counts apart, as reacted. Reactions, alloying and defects weren't searched for. But for their difference, the energies are of the lower of flat and heaped, and a positive binding is a gain.", "known_errors": "This method missed our own marks against measurements. In r²SCAN+rVV10, dimers' binding on metals had a median error of 47% (0.09 eV; always guessing the measured median gives 34%), too strong in 6 of 14, with the right sign in 10 of 11 changes over 0.1 eV. Lone atoms' binding, nearly all on metals, had a median error of 26% (0.53 eV; always guessing the measured median gives 15%), too strong in 21 of 26, with the right sign in 48 of 62 changes over 0.1 eV. Whether the flat cluster of six is the lower gave the observed wetting in 50 of 59 pairs, and wrongly said 'wets' in 9 and 'does not wet' in 0, while guessing that metals alone are wetted gets 50. No nitride, silica or passivated face was among these. A search of twice the effort from another seed, on 25 random pairs of this sort, ended over 0.1 eV lower for 8 of 129 structures and as much higher for 1 (by at most 1.2 eV, or 11% of that one's binding against free atoms). It found 6 forms that the first hadn't, and missed 3. With a denser mesh (and a metal one layer thicker) or a wider sheet, the binding per atom of 12 clusters of four against free atoms moved by at most 0.09 eV (2%). Heaped less flat moved by at most 0.11 eV (10% of its mean size), but for one case whose new search missed the lowest heap, by 2.0 eV.", "doubts": ["Some of these results are doubtful; see the notes after them."], "energies_eV": {"heaped less flat, for the whole cluster (positive if flat is lower)": {"r²SCAN+rVV10": 0.04, "PBEsol": -0.16, "rev-vdW-DF2": -0.1, "HSE06+D3(BJ)": -0.11}, "binding per atom, against lone adatoms": {"r²SCAN+rVV10": 0.71, "PBEsol": 0.79, "rev-vdW-DF2": 0.67, "HSE06+D3(BJ)": 0.71}, "binding of the last atom, against a lone adatom": {"r²SCAN+rVV10": 0.65, "PBEsol": 0.79, "rev-vdW-DF2": 0.69}, "energy per atom over the bulk metal": {"r²SCAN+rVV10": 0.76, "PBEsol": 0.75, "rev-vdW-DF2": 0.64}, "binding per atom, against free atoms": {"r²SCAN+rVV10": 2.41, "PBEsol": 2.34, "rev-vdW-DF2": 2.13, "HSE06+D3(BJ)": 2.23}, "binding against two clusters, of 4 and 2 atoms": {"r²SCAN+rVV10": 0.63, "PBEsol": 0.69, "rev-vdW-DF2": 0.57, "HSE06+D3(BJ)": 0.55}, "binding against two clusters, of 3 and 3 atoms": {"r²SCAN+rVV10": 0.79, "PBEsol": 0.9, "rev-vdW-DF2": 0.84}}, "agreement_on_the_sign": {"heaped less flat, for the whole cluster (positive if flat is lower)": "too close to tell, as a value is within 0.05 eV of zero", "binding per atom, against lone adatoms": "all 4 methods agree"}, "structures_in_r²SCAN+rVV10": {"surface_cell_ang": [[10.85, 0.0], [-4.94, 9.09]], "flat": {"shape": "planar", "raised_atoms": 0, "distances_between_neighbours_ang": [2.72, 2.72, 2.76, 2.76, 2.85, 2.86, 2.86, 2.93, 2.93], "each_atom's_nearest_in_the_slab_ang": ["Ga 2.84, Ga 2.85, N 3.21, N 3.24", "Ga 2.84, Ga 2.85, N 3.21, N 3.24", "N 2.24", "N 2.28, Ga 2.60", "N 2.20", "N 2.28, Ga 2.60"], "heights_over_the_clean_slab's_highest_atom_but_H_ang": [2.29, 2.29, 1.8, 1.78, 1.8, 1.78], "largest_move_of_a_slab_atom_but_H_ang": 0.38, "bader_charge_e": 0.41, "atoms'_Hirshfeld_moments_muB": [0.1, 0.1, 0.0, 0.1, 0.5, 0.1], "moment_of_the_cell_muB": 2.0, "highest_filled_and_lowest_empty_level_on_the_mesh_from_the_vacuum_eV": [-4.19, -3.93], "binding_within_the_cluster_lifted_off_and_frozen_eV": 8.97, "binding_of_that_frozen_cluster_to_the_slab_eV": 5.47, "distance_to_its_periodic_image_ang": 5.5, "atoms_from_its_middle_ang": ["Ag 0.91 1.31 0.33", "Ag -1.60 -0.05 0.33", "Ag 0.76 -1.40 -0.16", "Ag -1.78 -2.71 -0.18", "Ag -1.54 2.84 -0.15", "Ag 3.24 0.02 -0.18"], "nearest_slab_atoms_ang": ["N -1.06 1.96 -2.12", "N 1.42 -2.61 -1.92", "N -1.38 -4.11 -1.93", "N 4.20 -1.08 -1.93", "Ga -2.93 -1.16 -1.93", "Ga 2.57 1.82 -1.93", "Ga -0.16 0.31 -2.09", "Ga -2.60 4.80 -1.86", "Ga -0.27 -2.80 -2.83", "Ga 2.50 -1.29 -2.82", "Ga 0.08 3.30 -2.85", "Ga -2.81 1.73 -2.85", "N -1.21 -1.09 -2.90", "N 1.57 0.43 -2.90", "N -3.84 0.46 -1.95", "N 1.71 3.47 -1.95", "Ga -3.10 -4.33 -2.76", "Ga 5.32 0.25 -2.76"]}, "heaped": {"shape": "three-dimensional", "raised_atoms": 1, "distances_between_neighbours_ang": [2.58, 2.63, 2.69, 2.73, 2.74, 2.78, 2.86, 2.86, 2.95, 3.01], "each_atom's_nearest_in_the_slab_ang": ["N 2.35, Ga 2.59", "Ga 2.85", "N 2.20", "N 4.61", "N 2.17", "Ga 2.53, N 2.56"], "heights_over_the_clean_slab's_highest_atom_but_H_ang": [2.23, 2.9, 1.76, 4.29, 1.94, 1.97], "largest_move_of_a_slab_atom_but_H_ang": 0.43, "bader_charge_e": 0.34, "atoms'_Hirshfeld_moments_muB": [0.0, 0.0, 0.0, 0.0, 0.0, 0.0], "moment_of_the_cell_muB": 0.0, "highest_filled_and_lowest_empty_level_on_the_mesh_from_the_vacuum_eV": [-4.15, -3.51], "binding_within_the_cluster_lifted_off_and_frozen_eV": 8.33, "binding_of_that_frozen_cluster_to_the_slab_eV": 6.07, "distance_to_its_periodic_image_ang": 5.7, "atoms_from_its_middle_ang": ["Ag -1.81 -0.04 -0.28", "Ag 0.79 0.02 0.39", "Ag 2.54 -1.50 -0.76", "Ag -1.04 1.58 1.77", "Ag -0.18 2.40 -0.57", "Ag -0.30 -2.46 -0.55"], "nearest_slab_atoms_ang": ["N 0.60 1.98 -2.55", "N 3.11 -2.62 -2.56", "N -2.19 0.46 -2.55", "Ga -1.28 -1.22 -2.53", "N 0.29 -4.06 -2.45", "Ga 1.51 0.29 -2.35", "Ga -1.09 1.72 -3.40", "Ga 4.19 -1.24 -3.36", "Ga 1.36 -2.75 -3.36", "N 0.46 -1.03 -3.41", "N 3.22 0.44 -3.39", "Ga -0.96 4.87 -2.75"]}}, "states_in_HSE06+D3(BJ)": {"flat": {"moment_of_the_cell_muB": 2.0, "highest_filled_and_lowest_empty_level_on_the_mesh_from_the_vacuum_eV": [-4.15, -3.54]}, "heaped": {"moment_of_the_cell_muB": 0.0, "highest_filled_and_lowest_empty_level_on_the_mesh_from_the_vacuum_eV": [-4.16, -3.05]}, "clean slab": {"band_edges_from_the_vacuum_on_a_2x2_mesh_through_Gamma_eV": [-6.27, -3.46]}, "D3's_part_of_heaped_less_flat_which_can_jump_with_coordination_eV": 0.38}, "lone_adatom": {"binding_against_the_free_atom_eV": {"r²SCAN+rVV10": 1.7, "PBEsol": 1.55, "rev-vdW-DF2": 1.46, "HSE06+D3(BJ)": 1.52}, "in_r²SCAN+rVV10": {"each_atom's_nearest_in_the_slab_ang": ["N 2.23"], "heights_over_the_clean_slab's_highest_atom_but_H_ang": [1.74], "largest_move_of_a_slab_atom_but_H_ang": 0.29, "bader_charge_e": 0.14, "atoms'_Hirshfeld_moments_muB": [0.4], "moment_of_the_cell_muB": 1.0, "highest_filled_and_lowest_empty_level_on_the_mesh_from_the_vacuum_eV": [-4.68, -3.99]}}, "free_atom's_unpaired_electrons": {"r²SCAN+rVV10": 1.0, "PBEsol": 1.0, "rev-vdW-DF2": 1.0, "HSE06+D3(BJ)": 1.0}, "bulk_metal_cohesive_energy_eV": {"r²SCAN+rVV10": 3.17, "PBEsol": 3.09, "rev-vdW-DF2": 2.77}, "clean_slab_in_r²SCAN+rVV10": {"band_edges_from_the_vacuum_on_a_2x2_mesh_through_Gamma_eV": [-5.87, -3.91]}, "other_runs": "Those of the lone adatom, the clean slab and the other references are in this pair's record of two atoms, and each smaller cluster's in its own.", "notes_on_the_results": {"doubts": ["With 6 Ag a learned potential gave a lower structure that came too near its periodic image, such as an endless chain, so a larger cell may hold a lower and longer shape.", "The program questioned the state or energy of the flat cluster in HSE06+D3(BJ) (lost_charge_order)."]}, "run_times": ["relaxations with a learned potential, and not DFT, 5 runs (102 atoms): 1 to 32 s each on one shared H100.", "search for a cluster's structures on the learned potential PET-MAD-S v1.6.0 (102 atoms): 472 s on 8 vCPUs (Intel Xeon).", "search for a cluster's structures on the learned potential PET-OMat-S v1.0.0 (102 atoms): 344 s on 8 vCPUs (Intel Xeon).", "r²SCAN+rVV10 points of a first look at a cluster, in the DFT code, 7 runs (102 atoms): 81 to 639 s each on 8 vCPUs (AMD EPYC, AMD EPYC 9755, Intel Xeon).", "r²SCAN+rVV10 points of a first look at a cluster (first steps chosen on PET-MAD-S v1.6.0, corrected to them), in the DFT code, 7 runs (102 atoms): 103 to 470 s each on 8 vCPUs (AMD EPYC, AMD EPYC 9755, Intel Xeon).", "r²SCAN+rVV10 points of a first look at a cluster (first steps chosen on PET-OMat-S v1.0.0, corrected to them), in the DFT code, 6 runs (102 atoms): 113 to 421 s each on 8 vCPUs (AMD EPYC, AMD EPYC 9755, Intel Xeon).", "r²SCAN+rVV10 points that relax a cluster (first steps chosen on PET-OMat-S v1.0.0, corrected to them), in the DFT code, 3 runs (102 atoms): 109 to 248 s each on 8 vCPUs (AMD EPYC, Intel Xeon).", "r²SCAN+rVV10 points that relax a cluster, in the DFT code, 2 runs (102 atoms): 53 to 66 s each on 8 vCPUs (AMD EPYC, Intel Xeon).", "r²SCAN+rVV10 points that relax a cluster (first steps chosen on PET-MAD-S v1.6.0, corrected to them), in the DFT code (102 atoms): 40 s on 8 vCPUs (AMD EPYC).", "r²SCAN+rVV10 points that relax a cluster, with the search for lower states (first steps chosen on PET-OMat-S v1.0.0, corrected to them), in the DFT code (102 atoms): 353 s on 16 vCPUs (AMD EPYC).", "r²SCAN+rVV10 points that relax a cluster, with the search for lower states, in the DFT code, 2 runs (102 atoms): 405 to 483 s each on 16 vCPUs (AMD EPYC, Intel Xeon).", "PBEsol points that relax a cluster, with the search for lower states (first steps chosen on PET-OMat-S v1.0.0, corrected to them), in the DFT code (102 atoms): 278 s on 16 vCPUs (AMD EPYC).", "rev-vdW-DF2 points that relax a cluster, with the search for lower states (first steps chosen on PET-OMat-S v1.0.0, corrected to them), in the DFT code (102 atoms): 508 s on 16 vCPUs (Intel Xeon).", "HSE06+D3(BJ) single point of a cluster on its slab, with the search for lower states, in the DFT code, 2 runs (102 atoms): 1,091 to 3,626 s each on 32 vCPUs (AMD EPYC, Intel Xeon).", "r²SCAN+rVV10 single points of a cluster lifted off its slab, with the search for lower states, in the DFT code, 2 runs (6 atoms): 70 to 140 s each on 8 vCPUs (AMD EPYC 9755, Intel Xeon).", "PBEsol points that relax a cluster, with the search for lower states, in the DFT code (102 atoms): 168 s on 16 vCPUs (AMD EPYC).", "rev-vdW-DF2 points that relax a cluster, with the search for lower states, in the DFT code (102 atoms): 173 s on 16 vCPUs (AMD EPYC)."]}